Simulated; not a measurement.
{"series": "The Σ51 (551)[1-10] symmetric tilt boundary in diamond crystals", "what_changes": "the crystal", "about": "These values are gathered from the members' own records, and the series may have further members that aren't given here. A pair of members is compared in the methods that have both. The methods disagree on it if two put it in opposite orders, each by more than any stated margin, and it's otherwise too close to tell if one is within that margin. Signs are counted likewise. A percentage is null where the mean size is within the margin. Agreement between methods doesn't show that they're right.", "quantities": [{"quantity": "the boundary's energy, in J/m²", "methods_and_checks": [{"for": ["C", "Ge"], "about": "DFT at 0 K in the DFT code, on the lowest form that a search with potentials found, but for any that was set aside. r²SCAN relaxed it, and HSE06 and PBEsol are single points, scaled to their own bulk volumes. The parted faces keep the boundary's repeat, with no larger reconstruction, and may keep part of the boundary. A larger repeat or a further search may find a weaker cut. Our energies of semiconductors' boundaries have no lab check, as we found no usable measurement in Si or Ge."}, {"for": ["Si"], "about": "DFT at 0 K in the DFT code, on the lowest form that a search with potentials found, but for any that was set aside. r²SCAN relaxed it, and HSE06 and PBEsol are single points, scaled to their own bulk volumes. The parted faces keep the boundary's repeat, or a small multiple of it, with no larger reconstruction, and may keep part of the boundary. A larger repeat or a further search may find a weaker cut. Our energies of semiconductors' boundaries have no lab check, as we found no usable measurement in Si or Ge."}], "members": [{"member": "C", "r²SCAN": 2.536, "HSE06": 2.604, "PBEsol": 2.459}, {"member": "Ge", "note": "On average its cut runs about 3 Å to one side of the boundary's plane, so one face may keep most or all of the boundary.", "r²SCAN": 0.41, "HSE06": 0.409, "PBEsol": 0.348}, {"member": "Si", "r²SCAN": 0.501, "HSE06": 0.496, "PBEsol": 0.434}], "agreement": {"margin": 0.02, "all methods": {"on_each_member's_sign": {"agree": 3, "disagree": 0}, "on_each_pair's_order": {"agree": 3, "disagree": 0}}, "HSE06 against r²SCAN": {"on_each_member's_sign": {"agree": 3, "disagree": 0}, "on_each_pair's_order": {"agree": 3, "disagree": 0}, "mean_difference": 0.0207, "mean_absolute_difference_as_percent_of_the_mean_size": 2.1, "mean_absolute_difference_in_changes_between_members_as_percent_of_their_mean_size": 3.4}, "PBEsol against r²SCAN": {"on_each_member's_sign": {"agree": 3, "disagree": 0}, "on_each_pair's_order": {"agree": 3, "disagree": 0}, "mean_difference": -0.0687, "mean_absolute_difference_as_percent_of_the_mean_size": 6.0, "mean_absolute_difference_in_changes_between_members_as_percent_of_their_mean_size": 0.7}}}, {"quantity": "the work of separation, in J/m²", "methods_and_checks": [{"for": ["C", "Ge"], "about": "DFT at 0 K in the DFT code, on the lowest form that a search with potentials found, but for any that was set aside. r²SCAN relaxed it, and HSE06 and PBEsol are single points, scaled to their own bulk volumes. The parted faces keep the boundary's repeat, with no larger reconstruction, and may keep part of the boundary. A larger repeat or a further search may find a weaker cut. Our energies of semiconductors' boundaries have no lab check, as we found no usable measurement in Si or Ge."}, {"for": ["Si"], "about": "DFT at 0 K in the DFT code, on the lowest form that a search with potentials found, but for any that was set aside. r²SCAN relaxed it, and HSE06 and PBEsol are single points, scaled to their own bulk volumes. The parted faces keep the boundary's repeat, or a small multiple of it, with no larger reconstruction, and may keep part of the boundary. A larger repeat or a further search may find a weaker cut. Our energies of semiconductors' boundaries have no lab check, as we found no usable measurement in Si or Ge."}], "members": [{"member": "C", "r²SCAN": 7.13, "HSE06": 8.55, "PBEsol": 7.99}, {"member": "Ge", "note": "On average its cut runs about 3 Å to one side of the boundary's plane, so one face may keep most or all of the boundary.", "r²SCAN": 2.03, "HSE06": 2.01, "PBEsol": 1.82}, {"member": "Si", "r²SCAN": 2.95, "HSE06": 2.96, "PBEsol": 2.74}], "agreement": {"margin": 0.04, "all methods": {"on_each_member's_sign": {"agree": 3, "disagree": 0}, "on_each_pair's_order": {"agree": 3, "disagree": 0}}, "HSE06 against r²SCAN": {"on_each_member's_sign": {"agree": 3, "disagree": 0}, "on_each_pair's_order": {"agree": 3, "disagree": 0}, "mean_difference": 0.47, "mean_absolute_difference_as_percent_of_the_mean_size": 12.0, "mean_absolute_difference_in_changes_between_members_as_percent_of_their_mean_size": 28.2}, "PBEsol against r²SCAN": {"on_each_member's_sign": {"agree": 3, "disagree": 0}, "on_each_pair's_order": {"agree": 3, "disagree": 0}, "mean_difference": 0.147, "mean_absolute_difference_as_percent_of_the_mean_size": 10.6, "mean_absolute_difference_in_changes_between_members_as_percent_of_their_mean_size": 21.0}}}, {"quantity": "the excess volume, in Å³/Å²", "methods_and_checks": [{"for": ["C", "Ge"], "about": "DFT at 0 K in the DFT code, on the lowest form that a search with potentials found, but for any that was set aside. r²SCAN relaxed it, and HSE06 and PBEsol are single points, scaled to their own bulk volumes. The parted faces keep the boundary's repeat, with no larger reconstruction, and may keep part of the boundary. A larger repeat or a further search may find a weaker cut. Our energies of semiconductors' boundaries have no lab check, as we found no usable measurement in Si or Ge."}, {"for": ["Si"], "about": "DFT at 0 K in the DFT code, on the lowest form that a search with potentials found, but for any that was set aside. r²SCAN relaxed it, and HSE06 and PBEsol are single points, scaled to their own bulk volumes. The parted faces keep the boundary's repeat, or a small multiple of it, with no larger reconstruction, and may keep part of the boundary. A larger repeat or a further search may find a weaker cut. Our energies of semiconductors' boundaries have no lab check, as we found no usable measurement in Si or Ge."}], "members": [{"member": "C", "r²SCAN": 0.06}, {"member": "Ge", "note": "On average its cut runs about 3 Å to one side of the boundary's plane, so one face may keep most or all of the boundary.", "r²SCAN": 0.04}, {"member": "Si", "r²SCAN": 0.01}]}]}